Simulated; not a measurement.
{"material": "amorphous Si₁₆As₁₃Se₇₁", "family": "chalcogenide glasses", "design": {"Ge": 0, "As": 13, "Sb": 0, "Si": 16, "Ga": 0, "chalcogens": {"Se": 100}}, "nominal_atomic_percent": {"Si": 16, "As": 13, "Se": 71.0}, "method": "One small cell of this glass, which a learned potential quenched from the melt. r²SCAN-D3 in the DFT code relaxed the atoms without spin, in a cell whose volume the potential had set, and HSE06 was run on the result. A gap lies between a cell's highest filled and lowest empty levels at Γ. The gap without tail states leaves about four orbitals per hundred atoms out of each band. The formation energy is from the elements' crystals, with no correction. The quench is many orders of magnitude faster than any real melt's, and the glass has no hydrogen or pores, so a deposited film may be denser or lighter. This composition may crystallise or unmix when it is really melted. In tests r²SCAN-D3 lowered the potential's resting cells by 20 to 75 meV/atom, so the potential's structures are approximate.", "check_against_measurements": "None of these values has been checked against measurements.", "atoms_in_the_cell": {"As": 10, "Se": 55, "Si": 12}, "shows_crystalline_order": false, "formation_energy_ev_per_atom": -0.184, "r2scan_gap_ev": 1.333, "r2scan_gap_without_tail_states_ev": 1.977, "hse06_gap_ev": 1.881, "hse06_gap_without_tail_states_ev": 2.556, "relaxation": {"converged": true, "steps": 21, "energy_change_ev": -1.818, "largest_force_left_ev_per_angstrom": 0.055}, "structure_from_the_learned_potential": {"cubic_cell_side_angstrom": 13.521, "positions_angstrom": {"As": [[9.278, 2.254, 8.316], [0.514, 5.588, 4.228], [7.618, 10.312, 2.139], [12.421, 3.035, 7.723], [12.47, 6.471, 11.081], [8.415, 5.098, 4.663], [9.502, 9.569, 7.379], [2.357, 3.469, 1.977], [9.753, 13.278, 1.147], [11.334, 0.348, 5.345]], "Se": [[6.002, 9.542, 12.442], [9.149, 4.212, 9.784], [8.913, 7.648, 10.921], [5.659, 0.019, 4.783], [5.588, 0.087, 2.401], [5.298, 13.145, 8.236], [9.982, 8.25, 4.045], [12.271, 8.616, 12.179], [9.391, 11.048, 11.539], [3.465, 10.585, 1.111], [5.506, 11.226, 5.249], [5.33, 13.045, 12.083], [6.371, 9.419, 8.622], [0.659, 7.214, 9.555], [1.107, 4.011, 7.721], [13.373, 0.787, 8.405], [4.787, 3.433, 1.059], [7.868, 3.009, 13.117], [11.463, 9.745, 8.775], [4.156, 6.6, 8.919], [2.569, 11.689, 2.98], [11.512, 13.143, 7.664], [11.087, 9.663, 5.554], [9.058, 12.018, 3.078], [4.229, 3.241, 12.311], [12.339, 2.522, 5.383], [2.643, 1.884, 3.78], [5.475, 7.683, 0.275], [0.467, 5.44, 12.659], [8.332, 2.697, 5.132], [12.156, 12.841, 1.114], [10.429, 5.383, 0.813], [12.399, 11.392, 2.93], [7.771, 8.951, 4.184], [4.288, 4.979, 7.198], [2.774, 10.082, 7.982], [2.521, 0.625, 10.318], [13.151, 3.308, 2.084], [11.415, 5.593, 7.418], [0.913, 7.315, 5.926], [9.11, 8.828, 0.966], [13.21, 7.039, 2.46], [11.276, 2.331, 12.315], [9.946, 1.873, 2.365], [6.126, 5.199, 3.875], [13.367, 12.768, 4.571], [2.779, 5.404, 3.424], [8.632, 11.843, 7.236], [7.178, 2.488, 7.153], [8.672, 0.734, 10.12], [4.729, 8.154, 5.537], [3.201, 10.482, 10.274], [2.102, 0.633, 0.414], [4.449, 8.71, 2.132], [7.862, 6.139, 6.791]], "Si": [[9.225, 2.562, 11.334], [4.175, 12.572, 10.153], [10.569, 9.229, 10.783], [5.76, 6.146, 5.908], [6.399, 11.324, 7.388], [0.069, 6.066, 7.652], [9.98, 3.152, 0.477], [8.262, 9.265, 12.424], [4.456, 8.552, 7.75], [3.628, 1.024, 12.271], [3.303, 0.255, 2.348], [12.732, 5.272, 1.064]]}}, "structure_relaxed_by_dft": {"cubic_cell_side_angstrom": 13.521, "positions_angstrom": {"As": [[9.19, 2.303, 8.166], [0.458, 5.414, 4.617], [7.557, 10.089, 2.097], [12.733, 2.97, 7.235], [12.504, 6.424, 11.317], [8.161, 5.413, 4.735], [9.576, 9.796, 7.272], [2.661, 3.606, 2.149], [9.576, 12.989, 0.721], [11.395, 0.393, 4.562]], "Se": [[5.813, 9.327, 12.107], [8.576, 4.119, 9.661], [8.973, 7.442, 10.862], [6.159, 13.479, 4.375], [5.901, 13.384, 2.057], [5.224, 13.471, 8.002], [10.089, 8.256, 4.26], [12.275, 8.698, 12.206], [9.12, 10.807, 11.735], [2.604, 10.145, 1.694], [5.57, 11.24, 5.175], [5.544, 13.391, 11.916], [6.456, 9.887, 8.687], [1.021, 6.813, 9.99], [1.429, 3.822, 7.443], [13.333, 0.797, 8.076], [4.908, 3.903, 1.218], [7.712, 2.853, 13.011], [11.403, 9.807, 8.874], [4.889, 6.965, 9.495], [2.794, 11.806, 3.298], [11.525, 13.371, 6.964], [11.116, 10.037, 5.448], [9.339, 11.631, 2.652], [4.204, 3.613, 12.506], [12.315, 2.702, 4.549], [3.167, 1.862, 3.788], [4.715, 7.748, 13.487], [0.138, 5.198, 13.138], [8.814, 3.11, 5.116], [11.979, 12.587, 0.258], [10.098, 5.032, 1.308], [12.732, 11.455, 2.116], [7.849, 8.963, 4.243], [4.348, 5.176, 8.042], [2.714, 10.157, 8.252], [2.812, 1.303, 10.26], [13.172, 2.997, 2.241], [11.779, 4.934, 8.48], [0.592, 7.19, 6.283], [8.581, 8.214, 0.948], [12.815, 6.766, 2.962], [11.105, 2.453, 12.176], [9.745, 1.439, 2.129], [5.783, 4.992, 4.439], [13.444, 13.116, 3.631], [2.71, 5.48, 3.722], [8.689, 12.109, 7.221], [7.288, 2.261, 6.674], [8.81, 0.659, 9.911], [4.512, 8.129, 5.936], [3.188, 11.048, 10.376], [2.399, 0.539, 0.362], [4.478, 8.655, 2.066], [7.786, 6.354, 6.937]], "Si": [[9.021, 2.522, 11.19], [4.266, 13.053, 10.027], [10.481, 9.182, 10.858], [5.596, 6.137, 6.377], [6.457, 11.638, 7.256], [0.343, 5.759, 8.076], [9.784, 2.935, 0.431], [8.045, 8.89, 12.388], [4.545, 8.794, 8.101], [3.836, 1.366, 12.301], [3.628, 0.205, 2.274], [12.374, 5.034, 1.521]]}}, "run_times": ["a learned potential's quench at 0.5 K/ps in LAMMPS, 4 melts to a run, 4 runs (400 atoms): 6,030 to 7,204 s each on 4 vCPUs (AMD EPYC).", "a learned potential's quench of 6 small cells in LAMMPS (80 atoms): 224 s on 4 vCPUs (AMD EPYC).", "r²SCAN-D3 relaxation, 6 runs (77 to 80 atoms): 104 to 556 s each on 16 vCPUs (AMD EPYC, Intel Xeon).", "r²SCAN-D3 single point, 6 runs (77 to 80 atoms): 7 to 31 s each on 16 vCPUs (AMD EPYC, Intel Xeon).", "HSE06 single point, 6 runs (77 to 80 atoms): 24 to 94 s each on 16 vCPUs (AMD EPYC, Intel Xeon)."]}